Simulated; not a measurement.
{"formula": "Ta6NbRu", "space_group": "I4/mmm", "property": "plasma frequency and Fermi velocity", "method": {"name": "r²SCAN", "program": "The DFT code and BoltzTraP2 26.3.1", "known_error": "In our tests on 28 metals, its plasma frequencies missed the measured ones by 13% in the median and were mostly too high, most of all in the magnets Fe and FeSn, at 1.7 and 2.6 times the measured."}, "notes": ["BoltzTraP2 interpolated the bands from 338 irreducible k-points. The sums over the Fermi surface are at 300 K, without spin–orbit coupling. The plasma frequency is Drude's, unscreened. All electrons are taken to have one mean free path λ, which isn't calculated. Correlations that make electrons heavier are left out."], "values": {"plasma_frequency_eV": 5.9, "rms_fermi_velocity_1e5_m_per_s": 5.14, "resistivity_times_mean_free_path_1e-16_ohm_m2": 7.96, "lowest_plasma_frequency_eV": 4.46, "highest_plasma_frequency_eV": 6.5, "resistivity_times_mean_free_path_along_best_axis_1e-16_ohm_m2": 6.6, "resistivity_times_mean_free_path_along_worst_axis_1e-16_ohm_m2": 13.5}, "structure": {"cell": {"a": 4.586, "c": 13.151}, "sites": [["Ta", "4e", 0, 0, 0.2471], ["Ta", "8g", 0, 0.5, 0.1211], ["Nb", "2a", 0, 0, 0], ["Ru", "2b", 0, 0, 0.5]], "relaxed_in": "r²SCAN", "starting_structure": "a guess, made by putting other elements into another crystal's structure, and relaxing or resizing it with learned potentials"}, "ground_state": {"method": "r²SCAN", "program": "dft", "energy_above_hull_meV_per_atom": 7, "magnetic_order": "none"}, "notes_on_the_results": {"notes": ["The plasma frequency is 6.50 eV in the ab plane and 4.46 along c, with a root mean square of 5.90. On their own k-mesh, these sums have 0.87 states per eV and atom at the Fermi level.", "The resistivity times λ is 6.60 × 10⁻¹⁶ Ω m² in the ab plane and 13.5 along c, with a harmonic mean of 7.96."]}, "run_times": {"this_property": ["r²SCAN single point with band energies, 2 runs (8 atoms, 288 k-points): 13 s (bands at 60 k-points) and 17 s (bands at 153 k-points) on 4 vCPUs (AMD EPYC).", "r²SCAN single point with band energies, 3 runs (8 atoms, 288 k-points): from 10 s to 13 s (both of those: bands at 320 k-points) on 16 vCPUs (AMD EPYC), summing to 34 s.", "BoltzTraP2, band interpolation and Boltzmann transport, 3 runs (8 atoms, 8 bands): from 9 s (60 irreducible k-points) to 13 s (338 irreducible k-points) on 4 vCPUs (AMD EPYC), summing to 31 s.", "Together these used 13 vCPU-minutes."]}}